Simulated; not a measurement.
{"series": "Slip in wurtzite BeO", "what_changes": "the fault or slip", "about": "These values are gathered from the members' own records, and the series may have further members that aren't given here. A pair of members is compared in the methods that have both. The methods disagree on it if two put it in opposite orders, each by more than any stated margin, and it's otherwise too close to tell if one is within that margin. Signs are counted likewise. A percentage is null where the mean size is within the margin. Agreement between methods doesn't show that they're right.", "quantities": [{"quantity": "the highest energy on the straight path, in mJ/m²", "methods_and_checks": ["r²SCAN relaxed a member in the DFT code, with plane waves and PAW, and any other functional is a single point on that structure, scaled to its own volume but for HSE06 and TASK. The energy of slip hasn't been checked against measurements."], "members": [{"member": "slip by 1/3[-1 -1 2 3] on (1 1 -2 2)", "r2SCAN": 3324.0, "HSE06": 3289.0, "PBEsol": 3228.0, "LDA": 3465.0}, {"member": "slip by 1/3[-1 2 -1 0] on (1 0 -1 0)", "r2SCAN": 2681.0, "HSE06": 2704.0, "PBEsol": 2567.0, "LDA": 2733.0}, {"member": "slip by 1/3[-1 2 -1 0] on (1 0 -1 0), between its closer planes", "r2SCAN": 2944.0, "HSE06": 2913.0, "PBEsol": 2909.0, "LDA": 3143.0}, {"member": "slip by 1/3[1 -1 0 0] on (0 0 0 1), in the glide set", "r2SCAN": 1735.0, "HSE06": 1725.0, "PBEsol": 1718.0, "LDA": 1863.0}, {"member": "slip by 1/3[2 -1 -1 0] on (0 0 0 1), in the shuffle set", "r2SCAN": 2924.0, "HSE06": 2950.0, "PBEsol": 2721.0, "LDA": 2868.0}, {"member": "slip by [0 0 0 1] on (1 0 -1 0)", "note": "A relaxation ended before it had converged. On the straight path the crystal came apart at 0.31, 0.38, 0.44, 0.48 and 0.50 of the vector, so the energy there is that of two constrained faces, and no barrier to slip.", "r2SCAN": 3893.0, "HSE06": 3672.0, "PBEsol": 3793.0, "LDA": 4232.0}], "agreement": {"margin": 5.0, "all methods": {"on_each_member's_sign": {"agree": 6, "disagree": 0}, "on_each_pair's_order": {"agree": 14, "disagree": 1}}, "HSE06 against r2SCAN": {"on_each_member's_sign": {"agree": 6, "disagree": 0}, "on_each_pair's_order": {"agree": 14, "disagree": 1}, "mean_difference": -41.3, "mean_absolute_difference_as_percent_of_the_mean_size": 2.0, "mean_absolute_difference_in_changes_between_members_as_percent_of_their_mean_size": 11.2}, "PBEsol against r2SCAN": {"on_each_member's_sign": {"agree": 6, "disagree": 0}, "on_each_pair's_order": {"agree": 15, "disagree": 0}, "mean_difference": -94.2, "mean_absolute_difference_as_percent_of_the_mean_size": 3.2, "mean_absolute_difference_in_changes_between_members_as_percent_of_their_mean_size": 9.2}, "LDA against r2SCAN": {"on_each_member's_sign": {"agree": 6, "disagree": 0}, "on_each_pair's_order": {"agree": 15, "disagree": 0}, "mean_difference": 134.0, "mean_absolute_difference_as_percent_of_the_mean_size": 5.2, "mean_absolute_difference_in_changes_between_members_as_percent_of_their_mean_size": 19.1}}}, {"quantity": "the highest energy on the path that relaxes sideways, in mJ/m²", "methods_and_checks": ["r²SCAN relaxed a member in the DFT code, with plane waves and PAW, and any other functional is a single point on that structure, scaled to its own volume but for HSE06 and TASK. The energy of slip hasn't been checked against measurements."], "members": [{"member": "slip by 1/3[-1 -1 2 3] on (1 1 -2 2)", "r2SCAN": 2992.0, "HSE06": 2939.0, "PBEsol": 2935.0, "LDA": 3172.0}, {"member": "slip by 1/3[-1 2 -1 0] on (1 0 -1 0)", "r2SCAN": 2467.0, "HSE06": 2447.0, "PBEsol": 2432.0, "LDA": 2642.0}, {"member": "slip by 1/3[-1 2 -1 0] on (1 0 -1 0), between its closer planes", "r2SCAN": 2369.0, "HSE06": 2312.0, "PBEsol": 2384.0, "LDA": 2604.0}, {"member": "slip by 1/3[2 -1 -1 0] on (0 0 0 1), in the shuffle set", "r2SCAN": 2716.0, "HSE06": 2741.0, "PBEsol": 2515.0, "LDA": 2648.0}], "agreement": {"margin": 5.0, "all methods": {"on_each_member's_sign": {"agree": 4, "disagree": 0}, "on_each_pair's_order": {"agree": 6, "disagree": 0}}, "HSE06 against r2SCAN": {"on_each_member's_sign": {"agree": 4, "disagree": 0}, "on_each_pair's_order": {"agree": 6, "disagree": 0}, "mean_difference": -26.2, "mean_absolute_difference_as_percent_of_the_mean_size": 1.5, "mean_absolute_difference_in_changes_between_members_as_percent_of_their_mean_size": 13.2}, "PBEsol against r2SCAN": {"on_each_member's_sign": {"agree": 4, "disagree": 0}, "on_each_pair's_order": {"agree": 6, "disagree": 0}, "mean_difference": -69.5, "mean_absolute_difference_as_percent_of_the_mean_size": 2.9, "mean_absolute_difference_in_changes_between_members_as_percent_of_their_mean_size": 31.6}, "LDA against r2SCAN": {"on_each_member's_sign": {"agree": 4, "disagree": 0}, "on_each_pair's_order": {"agree": 6, "disagree": 0}, "mean_difference": 130.0, "mean_absolute_difference_as_percent_of_the_mean_size": 6.2, "mean_absolute_difference_in_changes_between_members_as_percent_of_their_mean_size": 43.2}}}]}